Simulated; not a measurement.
{"formula": "CaNb2N4", "space_group": "Cmcm", "property": "effective masses", "method": {"name": "r²SCAN without spin–orbit coupling or phonons, as the bare bands' conductivity masses, averaged over each edge's carriers at 300 K", "program": "The DFT code and BoltzTraP2 26.3.1"}, "notes": ["A carrier's mass is the harmonic mean over directions.", "The distance to the next band is the least at one k-point, among the states within 0.1 eV of the edge.", "Coordinates of k are in the reciprocal axes of the conventional cell."], "caution": "Some of these results are doubtful; see the notes after them.", "structure": {"cell": {"a": 3.093, "b": 10.309, "c": 10.482}, "sites": [["Ca", "4c", 0, 0.1109, 0.25], ["Nb", "8f", 0, 0.3662, 0.0769], ["N", "4a", 0, 0, 0], ["N", "4c", 0, 0.4392, 0.25], ["N", "8f", 0, 0.257, 0.61]], "relaxed_in": "r²SCAN", "starting_structure": "a guess, made by putting other elements into another crystal's structure, and relaxing or resizing it with learned potentials"}, "values": {"electron_mass_mₑ": 0.62, "electron_masses_by_direction_mₑ": {"along a": 0.39, "along c": 0.84, "along b": 0.9}, "electron_density_of_states_mass_mₑ": 0.68, "effective_density_of_conduction_states_at_300_K_per_cm3": 1.4e+19, "conduction_bottom_at": "zone-boundary point k = (0, 1, 0)", "distance_to_the_next_conduction_band_eV": 0.5, "hole_mass_mₑ": 0.55, "hole_masses_by_direction_mₑ": {"along a": 0.42, "along c": 0.51, "along b": 0.91}, "hole_density_of_states_mass_mₑ": 0.52, "effective_density_of_valence_states_at_300_K_per_cm3": 9.4e+18, "valence_top_at": "Γ", "distance_to_the_next_valence_band_eV": 0.37}, "ground_state": {"method": "r²SCAN", "program": "dft", "energy_above_hull_meV_per_atom": 0, "magnetic_order": "none"}, "notes_on_the_results": {"notes": ["The gap of these bands, 0.53 eV, is well under HSE06's with spin–orbit coupling, 1.02, so their edges may be other states than the real ones, or have other shapes.", "The remaining notes are on the crystal's structure and ground state.", "At its size, the gap in r²SCAN is typically 20 to 40% too narrow, by our tests, and can be under half the real one."], "on_the_method": {"known_error": "These bands' gap is far from HSE06's, which our tests don't cover, and a light band's mass can then be off by a factor of two or more."}}, "run_times": {"this_property": ["r²SCAN single point with band energies, 6 runs (14 atoms, 180 k-points): from 8 s (bands at 68 k-points) to 18 s (bands at 226 k-points) on 16 vCPUs (AMD EPYC), summing to 70 s.", "BoltzTraP2, band interpolation and Boltzmann transport (14 atoms, 4 bands, 607 irreducible k-points): 28 s on 4 vCPUs (AMD EPYC).", "Together these used 21 vCPU-minutes."]}}